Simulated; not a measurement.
{"property": "nucleation of a metal on a surface: a small cluster, flat against heaped", "metal": "Sb", "atoms": 3, "substrate": "hydroxylated monoclinic HfO₂(-111), with 2.3 terminal OH and 2.3 bridging OH per nm²", "series": ["Sb clusters on hydroxylated monoclinic HfO₂(-111), with 2.3 terminal OH and 2.3 bridging OH per nm², by the number of atoms", "Clusters of 3 atoms on hydroxylated monoclinic HfO₂(-111), with 2.3 terminal OH and 2.3 bridging OH per nm², by the metal", "Clusters of 3 Sb atoms, by the substrate"], "slab": "The slab was cut from the bulk crystal, with 3 trilayers, of which the lowest is held. Water was split on it, at places that were sought with the learned potential PET-MAD and ranked in r²SCAN+rVV10. Its back has the same ending, which is held too. Its cell has 126 atoms. A terminal OH can lean over to bridge two Hf at almost no change of energy, so an adsorbate can move it. On the like face of ZrO₂ every OH is bridging.", "method": "Plane-wave PAW DFT, with a dipole correction, a 2×2 k-mesh and 0.03 eV of Gaussian smearing, from which the energies are extrapolated to none. r²SCAN+rVV10 (cutoff 570 eV) chose the structures. PBEsol (510 eV) and rev-vdW-DF2 (510 eV) relaxed those again wherever they give a value, with no wider search. All are on r²SCAN+rVV10's lattice. In the DFT code each final energy had a search for lower electronic states with collinear spins, which doesn't try every magnetic order. There is no spin–orbit, zero-point or thermal term, and no vibrations were calculated. The free atom is in each method's lowest state, which needn't be the real atom's.", "search": "The learned potentials PET-MAD-S v1.6.0 and PET-OMat-S v1.0.0 (with D3) and a third one relaxed 390 random, grown and altered starts, and any that split or came within 4.3 Å of its periodic image was dropped. r²SCAN+rVV10 at 450 eV on a 1×1 k-mesh shifted off Γ began to relax 21 of their low structures, and went on with 9, of which 2 had the full settings. A potential also chose some of the relaxations' steps, but every structure here ends on DFT's own forces (at most 0.06 eV/Å, or 0.08 in the other relaxed methods).", "definitions": "A cluster is heaped if an atom sits on top of others, or stands over 1.2 Å above one and clearly further from the slab, so an upright one counts. Any other is called flat, and can be tilted, puckered or even three-dimensional. Either may be a saddle. One under which a bond of the slab has parted counts apart, as reacted. Reactions, alloying and defects weren't searched for. But for their difference, the energies are of the lower of flat and heaped, and a positive binding is a gain.", "known_errors": "This method missed our own marks against measurements. In r²SCAN+rVV10, dimers' binding on metals had a median error of 47% (0.09 eV; always guessing the measured median gives 34%), too strong in 6 of 14, with the right sign in 10 of 11 changes over 0.1 eV. Lone atoms' binding, nearly all on metals, had a median error of 26% (0.53 eV; always guessing the measured median gives 15%), too strong in 21 of 26, with the right sign in 48 of 62 changes over 0.1 eV. Whether the flat cluster of six is the lower gave the observed wetting in 50 of 59 pairs, and wrongly said 'wets' in 9 and 'does not wet' in 0, while guessing that metals alone are wetted gets 50. No nitride, silica or passivated face was among these. A search of twice the effort from another seed, on 25 random pairs of this sort, ended over 0.1 eV lower for 8 of 129 structures and as much higher for 1 (by at most 1.2 eV, or 11% of that one's binding against free atoms). It found 6 forms that the first hadn't, and missed 3. With a denser mesh (and a metal one layer thicker) or a wider sheet, the binding per atom of 12 clusters of four against free atoms moved by at most 0.09 eV (2%). Heaped less flat moved by at most 0.11 eV (10% of its mean size), but for one case whose new search missed the lowest heap, by 2.0 eV.", "energies_eV": {"heaped less flat, for the whole cluster (positive if flat is lower)": {"r²SCAN+rVV10": 0.04, "PBEsol": 0.04, "rev-vdW-DF2": 0.02}, "binding per atom, against lone adatoms": {"r²SCAN+rVV10": 1.29, "PBEsol": 1.48, "rev-vdW-DF2": 1.33}, "binding of the last atom, against a lone adatom": {"r²SCAN+rVV10": 1.71, "PBEsol": 1.93, "rev-vdW-DF2": 1.72}, "binding per atom, against free atoms": {"r²SCAN+rVV10": 2.19, "PBEsol": 2.38, "rev-vdW-DF2": 2.28}}, "agreement_on_the_sign": {"heaped less flat, for the whole cluster (positive if flat is lower)": "too close to tell, as a value is within 0.05 eV of zero", "binding per atom, against lone adatoms": "all 3 methods agree"}, "structures_in_r²SCAN+rVV10": {"surface_cell_ang": [[11.87, 0.0], [-4.94, 11.03]], "flat": {"shape": "planar", "raised_atoms": 0, "distances_between_neighbours_ang": [2.75, 2.76, 2.79], "each_atom's_nearest_in_the_slab_ang": ["H 3.16, O 3.30, Hf 3.36, O 3.40", "O 2.17", "H 2.88"], "heights_over_the_clean_slab's_highest_atom_but_H_ang": [1.68, 2.11, 1.54], "largest_move_of_a_slab_atom_but_H_ang": 0.31, "bader_charge_e": 0.11, "atoms'_Hirshfeld_moments_muB": [0.4, 0.0, 0.4], "moment_of_the_cell_muB": 1.0, "highest_filled_and_lowest_empty_level_on_the_mesh_from_the_vacuum_eV": [-4.9, -3.89], "binding_within_the_cluster_lifted_off_and_frozen_eV": 5.13, "binding_of_that_frozen_cluster_to_the_slab_eV": 1.43, "distance_to_its_periodic_image_ang": 9.5, "atoms_from_its_middle_ang": ["Sb -0.94 -1.30 -0.10", "Sb 1.56 -0.14 0.33", "Sb -0.62 1.44 -0.24"], "nearest_slab_atoms_ang": ["O 2.47 -0.31 -1.63", "H 3.43 -0.39 -1.49", "H -2.65 3.25 -1.20", "H 1.50 -2.24 -1.86", "O -1.85 -0.12 -3.04", "Hf -0.75 -1.98 -3.38", "Hf -0.59 1.45 -3.62"]}, "heaped": {"shape": "planar", "raised_atoms": 1, "distances_between_neighbours_ang": [2.75, 2.8, 2.8], "each_atom's_nearest_in_the_slab_ang": ["H 3.05, O 3.09, Hf 3.19, O 3.43", "H 2.98", "O 2.15"], "heights_over_the_clean_slab's_highest_atom_but_H_ang": [1.52, 3.08, 1.65], "largest_move_of_a_slab_atom_but_H_ang": 0.52, "bader_charge_e": 0.1, "atoms'_Hirshfeld_moments_muB": [0.3, 0.6, 0.0], "moment_of_the_cell_muB": 1.0, "highest_filled_and_lowest_empty_level_on_the_mesh_from_the_vacuum_eV": [-4.79, -3.71], "binding_within_the_cluster_lifted_off_and_frozen_eV": 5.12, "binding_of_that_frozen_cluster_to_the_slab_eV": 1.4, "distance_to_its_periodic_image_ang": 9.8, "atoms_from_its_middle_ang": ["Sb -1.42 -0.47 -0.56", "Sb 0.80 -0.96 1.00", "Sb 0.62 1.44 -0.43"], "nearest_slab_atoms_ang": ["O 2.06 0.89 -1.93", "H 2.90 0.65 -1.53", "H 0.94 -1.94 -1.82", "O -2.12 0.78 -3.30", "Hf -1.02 -1.12 -3.66"]}}, "lone_adatom": {"binding_against_the_free_atom_eV": {"r²SCAN+rVV10": 0.89, "PBEsol": 0.9, "rev-vdW-DF2": 0.94}, "in_r²SCAN+rVV10": {"each_atom's_nearest_in_the_slab_ang": ["O 2.14"], "heights_over_the_clean_slab's_highest_atom_but_H_ang": [1.11], "largest_move_of_a_slab_atom_but_H_ang": 0.54, "bader_charge_e": 0.09, "atoms'_Hirshfeld_moments_muB": [0.9], "moment_of_the_cell_muB": 1.0, "highest_filled_and_lowest_empty_level_on_the_mesh_from_the_vacuum_eV": [-4.69, -3.23]}}, "free_atom's_unpaired_electrons": {"r²SCAN+rVV10": 3.0, "PBEsol": 3.0, "rev-vdW-DF2": 3.0, "HSE06+D3(BJ)": 3.0}, "clean_slab_in_r²SCAN+rVV10": {"band_edges_from_the_vacuum_on_a_2x2_mesh_through_Gamma_eV": [-7.01, -2.15]}, "other_runs": "Those of the lone adatom, the clean slab and the other references are in this pair's record of two atoms, and each smaller cluster's in its own.", "run_times": ["relaxations with a learned potential, and not DFT, 4 runs (129 atoms): 1 to 20 s each on one shared H100.", "search for a cluster's structures on the learned potential PET-MAD-S v1.6.0 (129 atoms): 1,114 s on 8 vCPUs (AMD EPYC).", "search for a cluster's structures on the learned potential PET-OMat-S v1.0.0 (129 atoms): 825 s on 8 vCPUs (AMD EPYC).", "r²SCAN+rVV10 points of a first look at a cluster, in the DFT code, 9 runs (129 atoms): 13 to 22 s each on one H100.", "r²SCAN+rVV10 points of a first look at a cluster (first steps chosen on PET-MAD-S v1.6.0, corrected to them), in the DFT code, 8 runs (129 atoms): 21 to 37 s each on one H100.", "r²SCAN+rVV10 points of a first look at a cluster (first steps chosen on PET-OMat-S v1.0.0, corrected to them), in the DFT code, 4 runs (129 atoms): 20 to 24 s each on one H100.", "r²SCAN+rVV10 points that relax a cluster, in the DFT code, 3 runs (129 atoms): 10 s each on one H100.", "r²SCAN+rVV10 points that relax a cluster (first steps chosen on PET-OMat-S v1.0.0, corrected to them), in the DFT code, 3 runs (129 atoms): 21 to 59 s each on one H100.", "r²SCAN+rVV10 points that relax a cluster (first steps chosen on PET-MAD-S v1.6.0, corrected to them), in the DFT code, 3 runs (129 atoms): 37 to 43 s each on one H100.", "r²SCAN+rVV10 points that relax a cluster, with the search for lower states (first steps chosen on PET-MAD-S v1.6.0, corrected to them), in the DFT code (129 atoms): 42 s on one H100.", "r²SCAN+rVV10 points that relax a cluster, with the search for lower states, in the DFT code (129 atoms): 43 s on one H100.", "PBEsol points that relax a cluster, with the search for lower states (first steps chosen on PET-MAD-S v1.6.0, corrected to them), in the DFT code (129 atoms): 41 s on one H100.", "rev-vdW-DF2 points that relax a cluster, with the search for lower states (first steps chosen on PET-MAD-S v1.6.0, corrected to them), in the DFT code (129 atoms): 40 s on one H100.", "r²SCAN+rVV10 single points of a cluster lifted off its slab, with the search for lower states, in the DFT code, 2 runs (3 atoms): 14 to 15 s each on one H100.", "PBEsol points that relax a cluster, with the search for lower states, in the DFT code (129 atoms): 51 s on one H100.", "rev-vdW-DF2 points that relax a cluster, with the search for lower states, in the DFT code (129 atoms): 45 s on one H100."]}